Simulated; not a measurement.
{"series": "Pairs of Zn on a site of Ga with a defect between the sites in β-Ga2O3, at the charge 0", "what_changes": "the partner", "about": "These values are gathered from the members' own records, and the series may have further members that aren't given here. A pair of members is compared in the methods that have both. The methods disagree on it if two put it in opposite orders, each by more than any stated margin, and it's otherwise too close to tell if one is within that margin. Signs are counted likewise. A percentage is null where the mean size is within the margin. Agreement between methods doesn't show that they're right.", "quantities": [{"quantity": "the relaxation volume, in Å³", "methods_and_checks": ["Plane-wave PAW DFT, from supercells' stresses, with each method on its own lattice. Against measurements, and as a share of their mean size, HSE06 missed the volumes of 12 dopants in Si, Ge, GaAs and diamond by 20% on average, the pressure shifts of 16 levels in Si, Ge, GaAs and InP by 19%, and the traceless dipoles of 6 defects in Si and diamond by 26%, with every clear sign right. Most of those levels' shifts are largely the band's own. No other host was checked, and so no oxide or nitride."], "members": [{"member": "an interstitial H", "HSE06": 5.1, "DD-r²SCAN": 4.8, "r²SCAN": 4.7}, {"member": "an interstitial Li", "HSE06": 8.7, "DD-r²SCAN": 8.6, "r²SCAN": 8.9}], "agreement": {"margin": 0.7, "all methods": {"on_each_member's_sign": {"agree": 2, "disagree": 0}, "on_each_pair's_order": {"agree": 1, "disagree": 0}}, "DD-r²SCAN against HSE06": {"on_each_member's_sign": {"agree": 2, "disagree": 0}, "on_each_pair's_order": {"agree": 1, "disagree": 0}, "mean_difference": -0.2, "mean_absolute_difference_as_percent_of_the_mean_size": 2.9, "mean_absolute_difference_in_changes_between_members_as_percent_of_their_mean_size": 5.6}, "r²SCAN against HSE06": {"on_each_member's_sign": {"agree": 2, "disagree": 0}, "on_each_pair's_order": {"agree": 1, "disagree": 0}, "mean_difference": -0.1, "mean_absolute_difference_as_percent_of_the_mean_size": 4.3, "mean_absolute_difference_in_changes_between_members_as_percent_of_their_mean_size": 16.7}}}]}